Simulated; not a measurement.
{"material": "P6₃/mmc Dy(0001) on I4₁/amd HfSiO₄(100)", "family": "metals on semiconductors and insulators", "design": {"substrate": "HfSiO4", "film": "Dy", "fit": 1}, "method": "One abrupt interface between two stoichiometric slabs in vacuum, at 0 K, with the film strained to the substrate. Indices are on the axes of each space group's standard setting. Each crystal was relaxed beforehand in r²SCAN+rVV10 in VASP. The learned potential PET-MAD ranked its faces and endings, and with D3 chose the arrangement, and but for magnetic metals and some other magnets set the film's thinning and inner displacements and each slab's far face, which DFT holds as they are. r²SCAN+rVV10 in our DFT code (PAW, 480 eV, dipole correction) relaxed up to 6 Å on each side of the interface, and the same atoms of each slab alone, for up to three pairs of endings. The values are those of the pair with the highest work of separation less the cost of its two cuts, which is the potential's less what the bare slabs gain in DFT. Band edges are those of the unstrained bulk crystals in HSE06, plus any spin–orbit shift from r²SCAN in VASP, lined up by the atoms' potentials in each slab's middle, and followed to the interface along any field there.", "check_against_measurements": {"summary": "The barriers were compared with published measurements on 249 pairs, whatever face was measured and with a pair's two barriers related by its measured gap, and were 0.45 eV off for electrons and 0.53 for holes (root mean square), with the largest misses on wide gaps. Their differences between two substrates under one metal beat predicting none, though for electrons only narrowly without the gaps of over 5 eV, but those between two metals on one substrate didn't: they were 0.44 eV off against 0.38, though 70% of those measured at 0.2 eV or more had the right sign. The works were compared with those of 62 pairs, mostly from liquid drops on ceramics or glass and then raised by 28% (the median by which the solid metals' calculated surface energies exceed their liquids' measured surface tensions), and were 0.76 J/m² too high on average, most of all on nitrides, SiC and diamond, and their differences were worse than predicting none (1.04 against 0.54 J/m²). The dipole is unchecked. Where two metals' barriers were calculated to differ by 0.65 eV or more, the measured difference was typically a third of that, so a ranking of metals is the calculation's, and may not hold in real contacts. The 25 electron barriers that were calculated at 0.6 eV or less, with 1.5 eV or more for holes, were 0.5 eV too low on average. About a fifth of the library was added after this comparison: most of its magnets, ordered alloys and semimetals, every crystal of over 24 atoms, and those with Pr, Nd or a noble gas. Eleven electron barriers with those metals, seven of them Cr's, were then 0.77 eV off, or 0.43 without Cr on BN, which was 2.2 eV too low. Three more were stopped unfinished.", "properties": {"electron barrier": {"bar": "missed, with an error in a change of substrate of 0.63 eV, against a bar of 0.40 and 1.31 for predicting no change", "least_change_taken_as_resolved": "0.65 eV"}, "hole barrier": {"bar": "missed, with an error in a change of substrate of 0.80 eV, against a bar of 0.40 and 1.71 for predicting no change", "least_change_taken_as_resolved": "0.8 eV"}}, "failed": {"a barrier's change between two metals on one substrate": "an error of 0.44 eV, against a bar of 0.40 and 0.38 for predicting no change", "work of separation": "an error in a change of 1.04 J/m², against a bar of 0.45 and 0.54 for predicting no change"}}, "known_limit": "Against measurements of liquid metals on crystals with a gap, this method's works of separation did worse than predicting no change. They are those of ideal, clean faces, and can be many times the measured ones, above all on diamond, SiC and nitrides. Where our DFT code holds a lanthanide's 4f shell in the core, it uses pslibrary's PAW files with an added f projector. That projector was set by agreement with VASP, so a repeat in VASP isn't wholly independent.", "warnings": ["The 4f electrons of Dy are held in the core, as for a trivalent atom, by pslibrary's PAW files with an added f projector that was set by agreement with VASP.", "Nothing tests how far the two crystals would react in time, or whether this interface could be grown. Other faces, endings or oxygen contents can give very different values."], "substrate": {"formula": "HfSiO4", "space_group": "I4_1/amd", "lattice_lengths_A": [6.557, 6.557, 5.963], "face": "(100)", "cells_in_the_ending": 1, "outer_planes_before_relaxing": "O₂, Hf₂Si₂O₄ at 1.2 Å, O₂ at 2.4 Å", "on_the_relaxed_bare_face": "each element's outermost atom lies at a depth of 0.0 Å for O, 1.1 Å for Si and 1.2 Å for Hf", "hse06_gap_eV": 7.29, "r2scan_rvv10_gap_without_spin_orbit_coupling_eV": 6.06, "spin_orbit_coupling_included": true, "bare_ionisation_energy_eV": 9.15, "bare_electron_affinity_eV": 1.86}, "film": {"formula": "Dy", "space_group": "P6_3/mmc", "lattice_lengths_A": [3.62, 3.62, 5.563], "face": "(0001)", "cells_in_the_ending": 1, "outer_planes_before_relaxing": "Dy, Dy at 2.8 Å", "note": "The lattice lengths are the unstrained crystal's, and the bare levels the strained film's.", "bare_work_function_eV": 3.31}, "fit": "10 cells of Dy(0001) on 3 of HfSiO₄(100), with [1-100] along [010], in 117.3 Å² and 266 atoms; the film is strained by +4.6% and −1.2% in the plane and −1.1% along its normal", "values": {"electron_barrier_eV": 1.59, "hole_barrier_eV": 5.7, "work_of_separation_J_per_m2": 1.88, "shortest_distance_across_A": 2.33, "interface_dipole_eV": -0.15}, "standard_errors": {}, "definitions": {"electron_barrier_eV": "The substrate's conduction edge less the Fermi level.", "hole_barrier_eV": "The Fermi level less the substrate's valence edge.", "work_of_separation_J_per_m2": "The energy to part the interface into two relaxed slabs, with the film still strained.", "shortest_distance_across_A": "The shortest distance between an atom of the substrate and one of the film.", "interface_dipole_eV": "How far joining raises the film's levels against the substrate's, from where a common vacuum level puts them."}, "search": ["the learned potential PET-MAD, with D3's dispersion, relaxed 32 placings, and has a work of separation of 1.82 J/m² for this one", "HfSiO₄ ends, before relaxing and in one cell of its face, in O₂, Hf₂Si₂O₄ at 1.2 Å, O₂ at 2.4 Å", "Dy ends, before relaxing and in one cell of its face, in Dy, Dy at 2.8 Å", "the potential has no spin, and was given Y in place of Dy"], "other_endings": [], "bonding": "shortest distance across 2.33 Å (Dy–O, the film's atom first); contacts within 1.17 times their covalent radii and 0.7 Å of both atoms' shortest: Dy–O 13.6 per nm² at 2.33–2.70 Å, Dy–Hf 6.8 per nm² at 3.23–3.73 Å", "structure": {"cell_A": [[0.0, 6.557, 0.0], [-17.888, 0.0, 0.0], [0.0, 0.0, 44.8]], "symbols": "O O Hf Hf Si Si O O O O O O O O Hf Hf Si Si O O O O O O O O Hf Hf Si Si O O O O O O O O Hf Hf Si Si O O O O O O O O Hf Hf Si Si O O O O O O O O Hf Hf Si Si O O O O O O O O Hf Hf Si Si O O O O O O O O Hf Hf Si Si O O O O O O O O Hf Hf Si Si O O O O O O O O Hf Hf Si Si O O O O O O O O Hf Hf Si Si O O O O O O O O Hf Hf Si Si O O O O O O O O Hf Hf Si Si O O O O O O O O Hf Hf Si Si O O O O O O O O Hf Hf Si Si O O O O O O O O Hf Hf Si Si O O O O O O O O Hf Hf Si Si O O O O O O O O Hf Hf Si Si O O O O O O Dy Dy Dy Dy Dy Dy Dy Dy Dy Dy Dy Dy Dy Dy Dy Dy Dy Dy Dy Dy Dy Dy Dy Dy Dy Dy Dy Dy Dy Dy Dy Dy Dy Dy Dy Dy Dy Dy Dy Dy Dy Dy Dy Dy Dy Dy Dy Dy Dy Dy", "substrate_atoms": 216, "positions_from_the_learned_potential_A": [[-7.2, 3.28, 6.57], [-6.21, 0.0, 6.57], [-10.51, 6.56, 7.81], [-8.87, 3.28, 7.81], [-11.96, 3.28, 7.63], [-7.42, 6.55, 7.63], [-10.82, 2.09, 7.62], [-8.56, 1.18, 7.63], [-10.82, 4.46, 7.62], [-8.56, 5.37, 7.62], [-6.44, 6.56, 8.98], [-6.98, 3.28, 8.98], [-10.04, 6.56, 9.83], [-9.34, 3.28, 9.82], [-7.43, 3.28, 11.03], [-11.95, 6.56, 11.03], [-8.95, 6.56, 11.04], [-10.43, 3.28, 11.04], [-7.88, 5.34, 11.04], [-11.5, 4.49, 11.04], [-7.88, 1.21, 11.04], [-11.5, 2.06, 11.04], [-9.36, 3.28, 12.25], [-10.02, 6.56, 12.25], [-7.04, 3.28, 13.1], [-6.38, 6.56, 13.1], [-10.43, 6.56, 14.32], [-8.94, 3.28, 14.32], [-11.92, 3.28, 14.32], [-7.45, 6.56, 14.32], [-10.85, 2.07, 14.32], [-8.53, 1.21, 14.32], [-10.85, 4.49, 14.32], [-8.53, 5.34, 14.32], [-6.38, 0.0, 15.53], [-7.04, 3.28, 15.53], [-10.02, 6.56, 16.38], [-9.36, 3.28, 16.38], [-7.45, 3.28, 17.6], [-11.92, 6.56, 17.6], [-8.94, 6.56, 17.6], [-10.43, 3.28, 17.6], [-7.87, 5.34, 17.6], [-11.51, 4.49, 17.6], [-7.87, 1.21, 17.6], [-11.51, 2.07, 17.6], [-9.36, 3.28, 18.81], [-10.02, 6.56, 18.81], [-7.04, 3.28, 19.66], [-6.38, 6.56, 19.66], [-10.43, 0.0, 20.83], [-8.95, 3.28, 20.83], [-11.92, 3.28, 20.86], [-7.46, 0.0, 20.86], [-10.85, 2.06, 20.88], [-8.53, 1.21, 20.89], [-10.85, 4.49, 20.9], [-8.53, 5.35, 20.9], [-6.42, 0.02, 22.11], [-7.0, 3.3, 22.1], [-10.02, 0.06, 22.99], [-9.36, 3.23, 22.98], [-7.46, 3.35, 24.11], [-11.92, 6.5, 24.11], [-8.95, 0.07, 24.19], [-10.43, 3.23, 24.18], [-7.91, 5.38, 24.2], [-11.46, 4.47, 24.2], [-7.84, 1.27, 24.31], [-11.52, 2.02, 24.32], [-9.44, 3.17, 25.49], [-9.91, 0.13, 25.51], [-1.24, 3.28, 6.57], [-0.25, 0.0, 6.57], [-4.54, 6.56, 7.81], [-2.91, 3.28, 7.81], [-6.0, 3.28, 7.63], [-1.46, 6.55, 7.63], [-4.85, 2.09, 7.62], [-2.6, 1.18, 7.63], [-4.85, 4.46, 7.62], [-2.6, 5.37, 7.62], [-0.48, 6.56, 8.98], [-1.02, 3.28, 8.98], [-4.08, 6.56, 9.83], [-3.38, 3.28, 9.82], [-1.47, 3.28, 11.03], [-5.98, 6.56, 11.03], [-2.99, 6.56, 11.04], [-4.46, 3.28, 11.04], [-1.92, 5.34, 11.04], [-5.53, 4.49, 11.04], [-1.92, 1.21, 11.04], [-5.54, 2.06, 11.04], [-3.4, 3.28, 12.25], [-4.06, 6.56, 12.25], [-1.08, 3.28, 13.1], [-0.41, 6.56, 13.1], [-4.47, 6.56, 14.32], [-2.98, 3.28, 14.32], [-5.96, 3.28, 14.32], [-1.49, 6.56, 14.32], [-4.89, 2.07, 14.32], [-2.57, 1.21, 14.32], [-4.89, 4.49, 14.32], [-2.57, 5.34, 14.32], [-0.41, 0.0, 15.53], [-1.08, 3.28, 15.53], [-4.06, 6.56, 16.38], [-3.4, 3.28, 16.38], [-1.49, 3.28, 17.6], [-5.96, 6.56, 17.6], [-2.98, 6.56, 17.6], [-4.47, 3.28, 17.6], [-1.9, 5.34, 17.6], [-5.55, 4.49, 17.6], [-1.9, 1.21, 17.6], [-5.55, 2.07, 17.6], [-3.4, 3.28, 18.81], [-4.06, 6.56, 18.81], [-1.08, 3.28, 19.66], [-0.41, 6.56, 19.66], [-4.47, 0.01, 20.82], [-2.98, 3.29, 20.83], [-5.96, 3.29, 20.86], [-1.5, 0.0, 20.86], [-4.88, 2.08, 20.89], [-2.56, 1.22, 20.9], [-4.89, 4.5, 20.88], [-2.57, 5.36, 20.87], [-0.46, 6.53, 22.11], [-1.03, 3.31, 22.11], [-4.06, 0.01, 22.96], [-3.39, 3.37, 22.96], [-1.49, 3.28, 24.12], [-5.94, 0.07, 24.12], [-3.0, 0.03, 24.17], [-4.45, 3.36, 24.17], [-1.94, 5.35, 24.29], [-5.56, 4.55, 24.33], [-1.92, 1.23, 24.23], [-5.49, 2.11, 24.18], [-3.41, 3.3, 25.44], [-4.03, 6.54, 25.45], [-13.17, 3.28, 6.57], [-12.18, 0.0, 6.57], [-16.47, 6.56, 7.81], [-14.84, 3.28, 7.81], [-0.04, 3.28, 7.63], [-13.38, 6.55, 7.63], [-16.78, 2.09, 7.62], [-14.53, 1.18, 7.63], [-16.78, 4.46, 7.62], [-14.53, 5.37, 7.62], [-12.4, 6.56, 8.98], [-12.94, 3.28, 8.98], [-16.0, 6.56, 9.83], [-15.3, 3.28, 9.82], [-13.39, 3.28, 11.03], [-0.02, 6.56, 11.03], [-14.92, 6.56, 11.04], [-16.39, 3.28, 11.04], [-13.84, 5.34, 11.04], [-17.46, 4.49, 11.04], [-13.84, 1.21, 11.04], [-17.46, 2.06, 11.04], [-15.32, 3.28, 12.25], [-15.98, 6.56, 12.25], [-13.0, 3.28, 13.1], [-12.34, 6.56, 13.1], [-16.4, 6.56, 14.32], [-14.91, 3.28, 14.32], [-17.89, 3.28, 14.32], [-13.42, 6.56, 14.32], [-16.81, 2.07, 14.32], [-14.49, 1.21, 14.32], [-16.81, 4.49, 14.32], [-14.49, 5.34, 14.32], [-12.34, 0.0, 15.53], [-13.0, 3.28, 15.53], [-15.98, 6.56, 16.38], [-15.32, 3.28, 16.38], [-13.42, 3.28, 17.6], [0.0, 6.56, 17.6], [-14.91, 6.56, 17.6], [-16.4, 3.28, 17.6], [-13.83, 5.34, 17.6], [-17.47, 4.49, 17.6], [-13.83, 1.21, 17.6], [-17.47, 2.07, 17.6], [-15.32, 3.28, 18.81], [-15.98, 6.56, 18.81], [-13.0, 3.28, 19.66], [-12.34, 6.56, 19.66], [-16.4, 6.54, 20.83], [-14.91, 3.27, 20.83], [-17.88, 3.28, 20.86], [-13.42, 6.55, 20.86], [-16.82, 2.06, 20.9], [-14.5, 1.2, 20.89], [-16.8, 4.48, 20.87], [-14.49, 5.33, 20.88], [-12.38, 6.54, 22.1], [-12.96, 3.26, 22.11], [-15.99, 6.47, 22.96], [-15.32, 3.28, 22.97], [-13.43, 3.22, 24.13], [-0.0, 6.56, 24.13], [-14.93, 6.49, 24.17], [-16.37, 3.26, 24.18], [-13.82, 5.3, 24.33], [-17.43, 4.5, 24.3], [-13.89, 1.18, 24.18], [-17.46, 2.05, 24.23], [-15.33, 3.31, 25.46], [-15.97, 0.01, 25.44], [-4.3, 1.72, 38.23], [-2.51, 2.88, 35.52], [-4.3, 1.74, 32.69], [-2.53, 2.88, 29.81], [-4.35, 1.69, 27.01], [-7.87, 1.72, 38.23], [-6.09, 2.88, 35.52], [-7.88, 1.74, 32.69], [-6.13, 2.88, 29.84], [-7.91, 1.64, 26.89], [-6.09, 5.0, 38.23], [-4.3, 6.16, 35.52], [-6.09, 5.02, 32.69], [-4.27, 6.13, 29.84], [-6.11, 4.95, 27.09], [-11.45, 1.72, 38.23], [-9.66, 2.88, 35.52], [-11.45, 1.74, 32.69], [-9.67, 2.86, 29.84], [-11.41, 1.66, 26.89], [-9.66, 5.0, 38.23], [-7.87, 6.16, 35.52], [-9.66, 5.02, 32.69], [-7.89, 6.17, 29.79], [-9.67, 4.94, 27.03], [-15.03, 1.72, 38.23], [-13.24, 2.88, 35.52], [-15.03, 1.74, 32.69], [-13.2, 2.85, 29.83], [-14.98, 1.61, 27.01], [-13.24, 5.0, 38.23], [-11.45, 6.16, 35.52], [-13.24, 5.02, 32.69], [-11.45, 6.15, 29.81], [-13.24, 4.9, 27.12], [-0.72, 1.72, 38.23], [-16.82, 2.88, 35.52], [-0.72, 1.74, 32.69], [-16.77, 2.85, 29.82], [-0.72, 1.65, 27.26], [-16.82, 5.0, 38.23], [-15.03, 6.16, 35.52], [-16.82, 5.02, 32.69], [-15.05, 6.1, 29.83], [-16.87, 4.88, 26.92], [-2.51, 5.0, 38.23], [-0.72, 6.16, 35.52], [-2.51, 5.02, 32.69], [-0.71, 6.13, 29.84], [-2.46, 4.98, 26.88]], "relaxed_positions_A": [[-7.2, 3.28, 6.57], [-6.21, 0.0, 6.57], [-10.51, 6.56, 7.81], [-8.87, 3.28, 7.81], [-11.96, 3.28, 7.63], [-7.42, 6.55, 7.63], [-10.82, 2.09, 7.62], [-8.56, 1.18, 7.63], [-10.82, 4.46, 7.62], [-8.56, 5.37, 7.62], [-6.44, 6.56, 8.98], [-6.98, 3.28, 8.98], [-10.04, 6.56, 9.83], [-9.34, 3.28, 9.82], [-7.43, 3.28, 11.03], [-11.95, 6.56, 11.03], [-8.95, 6.56, 11.04], [-10.43, 3.28, 11.04], [-7.88, 5.34, 11.04], [-11.5, 4.49, 11.04], [-7.88, 1.21, 11.04], [-11.5, 2.06, 11.04], [-9.36, 3.28, 12.25], [-10.02, 6.56, 12.25], [-7.04, 3.28, 13.1], [-6.38, 6.56, 13.1], [-10.43, 6.56, 14.32], [-8.94, 3.28, 14.32], [-11.92, 3.28, 14.32], [-7.45, 6.56, 14.32], [-10.85, 2.07, 14.32], [-8.53, 1.21, 14.32], [-10.85, 4.49, 14.32], [-8.53, 5.34, 14.32], [-6.38, 0.0, 15.53], [-7.04, 3.28, 15.53], [-10.02, 6.56, 16.38], [-9.36, 3.28, 16.38], [-7.45, 3.28, 17.6], [-11.92, 6.56, 17.6], [-8.94, 6.56, 17.6], [-10.43, 3.28, 17.6], [-7.87, 5.34, 17.6], [-11.51, 4.49, 17.6], [-7.87, 1.21, 17.6], [-11.51, 2.07, 17.6], [-9.36, 3.28, 18.81], [-10.02, 6.56, 18.81], [-7.04, 3.28, 19.66], [-6.38, 6.56, 19.66], [-10.44, 0.01, 20.88], [-8.94, 3.28, 20.88], [-11.92, 3.28, 20.88], [-7.46, 0.0, 20.88], [-10.84, 2.07, 20.86], [-8.53, 1.21, 20.86], [-10.85, 4.49, 20.89], [-8.53, 5.34, 20.89], [-6.4, 0.03, 22.1], [-7.02, 3.27, 22.09], [-10.01, 0.08, 22.97], [-9.38, 3.21, 22.97], [-7.47, 3.36, 24.16], [-11.93, 6.48, 24.17], [-8.96, 0.05, 24.2], [-10.43, 3.24, 24.2], [-7.91, 5.38, 24.13], [-11.48, 4.46, 24.14], [-7.87, 1.27, 24.36], [-11.5, 2.02, 24.36], [-9.39, 3.26, 25.46], [-9.99, 0.02, 25.47], [-1.24, 3.28, 6.57], [-0.25, 0.0, 6.57], [-4.54, 6.56, 7.81], [-2.91, 3.28, 7.81], [-6.0, 3.28, 7.63], [-1.46, 6.55, 7.63], [-4.85, 2.09, 7.62], [-2.6, 1.18, 7.63], [-4.85, 4.46, 7.62], [-2.6, 5.37, 7.62], [-0.48, 6.56, 8.98], [-1.02, 3.28, 8.98], [-4.08, 6.56, 9.83], [-3.38, 3.28, 9.82], [-1.47, 3.28, 11.03], [-5.98, 6.56, 11.03], [-2.99, 6.56, 11.04], [-4.46, 3.28, 11.04], [-1.92, 5.34, 11.04], [-5.53, 4.49, 11.04], [-1.92, 1.21, 11.04], [-5.54, 2.06, 11.04], [-3.4, 3.28, 12.25], [-4.06, 6.56, 12.25], [-1.08, 3.28, 13.1], [-0.41, 6.56, 13.1], [-4.47, 6.56, 14.32], [-2.98, 3.28, 14.32], [-5.96, 3.28, 14.32], [-1.49, 6.56, 14.32], [-4.89, 2.07, 14.32], [-2.57, 1.21, 14.32], [-4.89, 4.49, 14.32], [-2.57, 5.34, 14.32], [-0.41, 0.0, 15.53], [-1.08, 3.28, 15.53], [-4.06, 6.56, 16.38], [-3.4, 3.28, 16.38], [-1.49, 3.28, 17.6], [-5.96, 6.56, 17.6], [-2.98, 6.56, 17.6], [-4.47, 3.28, 17.6], [-1.9, 5.34, 17.6], [-5.55, 4.49, 17.6], [-1.9, 1.21, 17.6], [-5.55, 2.07, 17.6], [-3.4, 3.28, 18.81], [-4.06, 6.56, 18.81], [-1.08, 3.28, 19.66], [-0.41, 6.56, 19.66], [-4.48, 0.0, 20.88], [-2.98, 3.29, 20.88], [-5.96, 3.28, 20.87], [-1.5, -0.0, 20.87], [-4.88, 2.07, 20.87], [-2.56, 1.22, 20.89], [-4.9, 4.5, 20.88], [-2.58, 5.35, 20.84], [-0.45, 6.5, 22.1], [-1.05, 3.33, 22.09], [-4.04, -0.02, 22.94], [-3.39, 3.34, 22.95], [-1.5, 3.25, 24.16], [-5.93, 0.06, 24.19], [-2.98, 0.0, 24.16], [-4.47, 3.33, 24.16], [-1.94, 5.32, 24.29], [-5.54, 4.54, 24.24], [-1.91, 1.21, 24.12], [-5.5, 2.08, 24.12], [-3.44, 3.26, 25.43], [-3.99, 6.57, 25.43], [-13.17, 3.28, 6.57], [-12.18, 0.0, 6.57], [-16.47, 6.56, 7.81], [-14.84, 3.28, 7.81], [-0.04, 3.28, 7.63], [-13.38, 6.55, 7.63], [-16.78, 2.09, 7.62], [-14.53, 1.18, 7.63], [-16.78, 4.46, 7.62], [-14.53, 5.37, 7.62], [-12.4, 6.56, 8.98], [-12.94, 3.28, 8.98], [-16.0, 6.56, 9.83], [-15.3, 3.28, 9.82], [-13.39, 3.28, 11.03], [-0.02, 6.56, 11.03], [-14.92, 6.56, 11.04], [-16.39, 3.28, 11.04], [-13.84, 5.34, 11.04], [-17.46, 4.49, 11.04], [-13.84, 1.21, 11.04], [-17.46, 2.06, 11.04], [-15.32, 3.28, 12.25], [-15.98, 6.56, 12.25], [-13.0, 3.28, 13.1], [-12.34, 6.56, 13.1], [-16.4, 6.56, 14.32], [-14.91, 3.28, 14.32], [-17.89, 3.28, 14.32], [-13.42, 6.56, 14.32], [-16.81, 2.07, 14.32], [-14.49, 1.21, 14.32], [-16.81, 4.49, 14.32], [-14.49, 5.34, 14.32], [-12.34, 0.0, 15.53], [-13.0, 3.28, 15.53], [-15.98, 6.56, 16.38], [-15.32, 3.28, 16.38], [-13.42, 3.28, 17.6], [0.0, 6.56, 17.6], [-14.91, 6.56, 17.6], [-16.4, 3.28, 17.6], [-13.83, 5.34, 17.6], [-17.47, 4.49, 17.6], [-13.83, 1.21, 17.6], [-17.47, 2.07, 17.6], [-15.32, 3.28, 18.81], [-15.98, 6.56, 18.81], [-13.0, 3.28, 19.66], [-12.34, 6.56, 19.66], [-16.4, 6.55, 20.87], [-14.9, 3.27, 20.87], [-17.88, 3.28, 20.87], [-13.42, 6.56, 20.87], [-16.82, 2.06, 20.88], [-14.5, 1.21, 20.86], [-16.8, 4.48, 20.85], [-14.48, 5.34, 20.88], [-12.36, 6.58, 22.09], [-12.97, 3.24, 22.1], [-15.99, 6.5, 22.95], [-15.33, 3.29, 22.94], [-13.44, 3.24, 24.19], [0.01, 6.57, 24.16], [-14.92, 6.52, 24.16], [-16.39, 3.26, 24.14], [-13.84, 5.3, 24.2], [-17.42, 4.51, 24.28], [-13.88, 1.2, 24.12], [-17.47, 2.06, 24.12], [-15.37, 3.26, 25.42], [-15.96, 0.02, 25.42], [-4.28, 1.66, 38.13], [-2.49, 2.83, 35.42], [-4.28, 1.68, 32.59], [-2.52, 2.9, 29.85], [-4.37, 1.65, 27.04], [-7.86, 1.66, 38.13], [-6.07, 2.83, 35.42], [-7.86, 1.68, 32.59], [-6.11, 2.86, 29.84], [-7.82, 1.65, 26.92], [-6.07, 4.94, 38.13], [-4.28, 6.11, 35.42], [-6.07, 4.96, 32.59], [-4.27, 6.14, 29.86], [-6.19, 4.99, 27.25], [-11.43, 1.66, 38.13], [-9.64, 2.83, 35.42], [-11.43, 1.68, 32.59], [-9.67, 2.86, 29.86], [-11.44, 1.56, 26.91], [-9.64, 4.94, 38.13], [-7.86, 6.11, 35.42], [-9.64, 4.96, 32.59], [-7.88, 6.2, 29.84], [-9.63, 4.92, 27.12], [-15.01, 1.66, 38.13], [-13.22, 2.83, 35.42], [-15.01, 1.68, 32.59], [-13.2, 2.8, 29.89], [-14.94, 1.61, 27.02], [-13.22, 4.94, 38.13], [-11.43, 6.11, 35.42], [-13.22, 4.96, 32.59], [-11.44, 6.19, 29.87], [-13.09, 4.88, 27.33], [-0.7, 1.66, 38.13], [-16.8, 2.83, 35.42], [-0.7, 1.68, 32.59], [-16.78, 2.89, 29.81], [-0.71, 1.65, 27.35], [-16.8, 4.94, 38.13], [-15.01, 6.11, 35.42], [-16.8, 4.96, 32.59], [-15.04, 6.12, 29.82], [-16.84, 4.84, 26.85], [-2.49, 4.94, 38.13], [-0.7, 6.11, 35.42], [-2.49, 4.96, 32.59], [-0.7, 6.08, 29.85], [-2.44, 4.89, 26.87]], "largest_force_eV_per_A": 0.036}, "run_times": ["structure search with the learned potential PET-MAD and D3 (266 atoms): 789 s on 16 vCPUs (AMD EPYC).", "r²SCAN+rVV10 potentials and edges of a bulk crystal in our DFT code (12 atoms): 7 s on 16 vCPUs (AMD EPYC).", "HSE06 band edges of a bulk crystal in our DFT code (12 atoms): 29 s on 16 vCPUs (Intel Xeon).", "r²SCAN+rVV10 relaxation of a slab in our DFT code, 3 runs (50 to 266 atoms): 37 to 3,933 s each on 16 vCPUs (AMD EPYC).", "r²SCAN+rVV10 single point of a slab in our DFT code (266 atoms): 444 s on 60 vCPUs (Intel Xeon).", "r²SCAN+rVV10 single point of a slab in our DFT code, 2 runs (50 to 216 atoms): 20 to 376 s each on 16 vCPUs (AMD EPYC, Intel Xeon)."]}